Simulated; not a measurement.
{"formula": "La3RuTe", "space_group": "Pnma", "property": "Bader charges", "method": {"name": "r²SCAN+rVV10, with Bader's analysis of the density", "program": "our DFT code", "known_error": "In our tests on over 100 crystals, our DFT code's and VASP's mean charges of an element differed by 0.01 e in the median, and by about 0.3 e at most, in perchlorates, where our DFT code's match a calculation with all the electrons."}, "notes": ["A Bader charge is not an oxidation state: in a salt it's usually smaller, and in an alloy it also counts how the atoms share the space.", "Our own script averages the atoms' charges, and gives any maximum of the density on a bond between two like atoms of a non-metal or metalloid to those atoms.", "Electrons between the atoms, as in an electride, count as an atom's unless the density has a maximum there.", "The values leave out spin–orbit coupling."], "values": {"mean_charges_e": {"La": 1.11, "Ru": -1.92, "Te": -1.43}, "mean_basin_volumes_Å3": {"La": 26.1, "Ru": 31.6, "Te": 40.8}}, "structure": {"cell": {"a": 8.499, "b": 4.636, "c": 15.296}, "sites": [["La", "4c", 0.032, 0.25, 0.1002], ["La", "4c", 0.146, 0.25, 0.5058], ["La", "4c", 0.3015, 0.25, 0.7868], ["Ru", "4c", 0.1802, 0.25, 0.9308], ["Te", "4c", 0.416, 0.25, 0.1792]], "relaxed_in": "r²SCAN+rVV10", "starting_structure": "a guess, made by putting other elements into another crystal's structure, and relaxing or resizing it with learned potentials"}, "ground_state": {"method": "r²SCAN+rVV10", "program": "our DFT code", "energy_above_hull_meV_per_atom": 10, "magnetic_order": "none"}, "run_times": {"this_property": ["Our DFT code, r²SCAN+rVV10 single point with Bader charges (20 atoms, 162 k-points): 20 s on 16 vCPUs (AMD EPYC)."]}}